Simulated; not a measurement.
{"property": "segregation of a dopant, solute or vacancy to a planar fault", "host": "AlN", "host_structure": "zinc-blende", "fault": "intrinsic stacking fault on (1 1 1)", "guest": "Si on a site of Al, at a charge of +1", "series": ["Guests on sites of Al at the intrinsic stacking fault on (1 1 1) in zinc-blende AlN"], "definition": "A segregation energy is that of the cell with the guest at a site, less that with it at the reference, 12.9 Å from the fault's middle. A negative one means that the fault binds the guest. The cell has a uniform background of opposite charge, and no free carriers. The record is for this charge alone, which needn't be the stable one. The fault is polar: in r²SCAN an electron's potential energy steps by +0.516 eV across it, as the height rises towards the cation face. So a positive guest lies 0.516 eV higher anywhere below the fault, until free carriers screen the step. Its energies are shifted to count from the crystal on the other side, with the repeated cell's own field taken out. Every method takes r²SCAN's step, so they agree more than they otherwise would. ", "method": "r²SCAN in VASP 6.6.1, with plane waves and PAW, in a fixed periodic cell of 264 sites, in which the faults lie 28 Å apart and the guest 10.7 Å from its images. The learned potential PET-MAD, which knows no charge, relaxed 24 starts, with the guest or its neighbours pushed off each site. r²SCAN relaxed every atom, from each ideal site, shaken and without symmetry. It took the PAW files N, Al and Si, and our own optimiser moved the atoms. Any Bader charges are critic2's, on VASP's grid, and any moments are within the PAW spheres. The plane waves had a cutoff of 500 eV, with Gaussian smearing of 0.01 eV, and energies are taken to zero width. The k-mesh was 2×2×1, shifted off Γ. Each final structure was run with and without spin, unless it had closed shells and a gap of over 0.4 eV, and the lower state kept. HSE06 and PBEsol repeated the main sites as single points on r²SCAN's structures, at 500 and 500 eV. The structures were scaled by 1.002 for PBEsol, which brings the pure host to that functional's own volume. HSE06 began from r²SCAN's spin, at the one k-point (¼, ¼, ¼) and with a coarser grid for the orbitals, and its energies add r²SCAN's change from those to its own mesh and grid. There is no spin–orbit coupling, and no vibration or temperature. Neighbours are listed out to 2.31 Å, or to 1.22 times the nearest one's distance if that is more. The clean fault's and the perfect crystal's values are from smaller cells, with their own meshes and cutoffs. VASP's warning BRMIX is harmless where it comes from starting a charged cell with neutral atoms' densities.", "known_errors": "No segregation energy has been checked against a measurement. Wider or longer cells moved ten guests' energies by 0.003 eV (3%) on average, and at most by 0.019. A search with about three times the starts, and harder shakes, changed one of 32 cases drawn at random by over 0.01 eV: an interstitial H, by 0.08. None of those guests had a lone pair. Any checks and tests that are quoted were made in another program, our DFT code, on like cells. On 33 cases in semiconductors, the two programs' segregation energies differed on average by 0.005 eV (2%) in r²SCAN and 0.004 (2%) in HSE06, and at most by 0.04 of 1.5 eV.", "segregation_energy_on_the_site_nearest_the_fault's_middle_eV": {"r2SCAN": 0.264, "HSE06": 0.263, "PBEsol": 0.261}, "agreement": "The methods agree on the sign. They span 0.003, or 1% of their mean size.", "lowest_site_near_the_fault": {"height_ang": 2.81, "segregation_energy_eV": {"r2SCAN": 0.058, "HSE06": 0.06, "PBEsol": 0.061}}, "sites": [{"height_ang": 0.31, "segregation_energy_eV": {"r2SCAN": 0.264, "HSE06": 0.263, "PBEsol": 0.261}, "r2SCAN": {"without_the_guest": {"stacking": "hexagonal", "neighbours_ang": "4 N at 1.887"}, "neighbours_ang": "1 N at 1.769, 3 N at 1.777", "move_off_the_site_ang": 0.0, "bader_charge_e": 3.0, "gap_on_a_mesh_that_misses_the_band_edges_eV": 4.18}}, {"height_ang": -2.19, "segregation_energy_eV": {"r2SCAN": 0.454, "HSE06": 0.454, "PBEsol": 0.449}, "r2SCAN": {"without_the_guest": {"stacking": "hexagonal", "neighbours_ang": "1 N at 1.884, 3 N at 1.890"}, "neighbours_ang": "1 N at 1.770, 3 N at 1.779", "move_off_the_site_ang": 0.0, "bader_charge_e": 3.0, "gap_on_a_mesh_that_misses_the_band_edges_eV": 4.0}}, {"height_ang": 2.81, "segregation_energy_eV": {"r2SCAN": 0.058, "HSE06": 0.06, "PBEsol": 0.061}, "r2SCAN": {"without_the_guest": {"stacking": "cubic", "neighbours_ang": "3 N at 1.887, 1 N at 1.895"}, "neighbours_ang": "4 N at 1.776", "move_off_the_site_ang": 0.0, "bader_charge_e": 3.0, "gap_on_a_mesh_that_misses_the_band_edges_eV": 4.25}}, {"height_ang": -4.71, "segregation_energy_eV": {"r2SCAN": 0.508}, "r2SCAN": {"without_the_guest": {"stacking": "cubic", "neighbours_ang": "4 N at 1.891"}, "neighbours_ang": "4 N at 1.778", "move_off_the_site_ang": 0.0, "bader_charge_e": 3.0, "gap_on_a_mesh_that_misses_the_band_edges_eV": 3.85}}, {"height_ang": -12.28, "segregation_energy_eV": {"r2SCAN": 0.514}, "r2SCAN": {"without_the_guest": {"stacking": "cubic", "neighbours_ang": "4 N at 1.891"}, "neighbours_ang": "4 N at 1.778", "move_off_the_site_ang": 0.0, "bader_charge_e": 3.0, "gap_on_a_mesh_that_misses_the_band_edges_eV": 3.82}}, {"height_ang": 12.9, "role": "the reference", "stands_at_eV": 0.0, "r2SCAN": {"without_the_guest": {"stacking": "cubic", "neighbours_ang": "4 N at 1.891"}, "neighbours_ang": "4 N at 1.779", "move_off_the_site_ang": 0.0, "bader_charge_e": 3.0, "gap_on_a_mesh_that_misses_the_band_edges_eV": 3.92}}], "clean_fault_r2SCAN": {"energy_mJ_per_m2": -166, "expansion_along_the_normal_ang": -0.045, "volume_for_each_site_ang3": 10.4}, "perfect_crystal_r2SCAN": {"space_group": "F-43m (216)", "unstrained_cell_to_which_the_indices_refer": {"a_ang": 4.368, "b_ang": 4.368, "c_ang": 4.368, "alpha": 90.0, "beta": 90.0, "gamma": 90.0}, "bulk_modulus_at_fixed_shape_and_sites_GPa": 212, "unstrained_gap_on_its_own_denser_mesh_eV": 3.94}, "structures_r2SCAN": {"about": "The atoms are those nearest the guest, in Å from it, with z along the fault's normal.", "cell_ang": [[9.265, -5.349, 0.0], [0.0, 10.698, 0.0], [0.0, 0.0, 27.693]], "at_a_height_of_0.31_ang": ["Si 0.000 0.000 0.000", "N 0.000 -0.001 1.769", "N -1.452 -0.838 -0.590", "N 0.000 1.676 -0.590", "N 1.452 -0.838 -0.590", "Al -1.559 -0.901 2.493", "Al 0.000 1.800 2.493", "Al 1.559 -0.900 2.493", "Al -1.532 -0.885 -2.526", "Al 0.000 1.769 -2.526", "Al 1.532 -0.885 -2.526", "Al 1.561 2.667 0.003", "Al -1.561 2.667 0.003", "Al 3.091 0.018 0.003", "Al -1.530 -2.686 0.003", "Al 1.530 -2.686 0.003", "Al -3.091 0.018 0.003", "N 0.000 0.000 -3.144"], "at_the_reference": ["Si 0.000 0.000 0.000", "N 0.000 -1.678 -0.590", "N 0.000 0.000 1.779", "N 1.453 0.839 -0.590", "N -1.453 0.839 -0.590", "Al 1.531 2.685 0.010", "Al 3.091 -0.017 0.010", "Al -1.559 -0.900 2.513", "Al -1.560 -2.668 0.010", "Al 1.558 -0.900 2.513", "Al 1.560 -2.668 0.010", "Al -3.091 -0.017 0.010", "Al 0.000 1.800 2.513", "Al -1.531 2.685 0.010", "Al 1.531 0.884 -2.538", "Al 0.000 -1.768 -2.538", "Al -1.531 0.884 -2.538"]}, "run_times": ["r²SCAN relaxation of the perfect crystal, in VASP (2 atoms): 113 s on 16 vCPUs (Intel Xeon).", "r²SCAN relaxation of a fault, with single points of it and of the perfect crystal, in VASP, 2 runs (22 to 40 atoms): 637 to 1,898 s each on 32 vCPUs (AMD EPYC, Intel Xeon).", "a search of a guest's sites and forms on the learned potential PET-MAD (264 atoms): 134 s on 16 vCPUs (Intel Xeon).", "r²SCAN runs of the wide cell without a guest, in VASP, 2 runs (264 atoms): 792 to 8,122 s each on 32 vCPUs (AMD EPYC).", "r²SCAN relaxation and single point of a guest at one site, in VASP, 6 runs (264 atoms): 2,693 to 5,874 s each on 32 vCPUs (AMD EPYC, Intel Xeon).", "HSE06 single points on r²SCAN's structures, in VASP, 4 runs (264 atoms): 2,376 to 3,629 s each on 32 vCPUs (AMD EPYC, Intel Xeon).", "PBEsol search for the perfect crystal's volume, in VASP (2 atoms): 26 s on 16 vCPUs (AMD EPYC).", "PBEsol single points on r²SCAN's structures, in VASP, 4 runs (264 atoms): 292 to 519 s each on 32 vCPUs (AMD EPYC, Intel Xeon)."]}